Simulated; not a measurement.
{"material": "P6₃mc InN(11-20) on Pnma SrZrO₃(010)", "family": "junctions of semiconductors and insulators", "design": {"substrate": "SrZrO3", "film": "InN", "fit": 1}, "method": "One abrupt interface between two stoichiometric slabs in vacuum, at 0 K, with the film strained to the substrate. Indices are on the axes of each space group's standard setting. Each crystal was relaxed beforehand in r²SCAN+rVV10 in VASP. The learned potential PET-MAD ranked its faces and endings, and with D3 chose the arrangement, and but for magnetic metals and some other magnets set the film's thinning and inner displacements and each slab's far face, which DFT holds as they are. r²SCAN+rVV10 in our DFT code (PAW, 480 eV, dipole correction) relaxed up to 6 Å on each side of the interface, and the same atoms of each slab alone, for up to three pairs of endings. The values are those of the pair with the highest work of separation less the cost of its two cuts, which is the potential's less what the bare slabs gain in DFT. Band edges are those of the unstrained bulk crystals in HSE06, plus any spin–orbit shift from r²SCAN in VASP, lined up by the atoms' potentials in each slab's middle, and followed to the interface along any field there.", "check_against_measurements": {"summary": "The valence offsets were compared with published measurements on 103 pairs, whatever face was measured, and the conduction offsets on 40, many of them derived from measured gaps. They were 0.91 and 0.93 eV off (root mean square). Half of the valence offsets were within 0.38 eV, but 19 missed by over 1 eV, and the worst by 3.9 eV. Sorted afterwards, those with a face that is said to be made neutral by a partly filled plane, or with a warning of a field, did no better than predicting no change, and those with a gap of over 6 eV were about 1.2 eV off. The work and the dipole are unchecked. About a fifth of the library was added after this comparison: most of its magnets, ordered alloys and semimetals, every crystal of over 24 atoms, and those with Pr, Nd or a noble gas.", "properties": {"valence offset": {"bar": "missed, with a mean error in a change of 0.92 eV, against a bar of 0.35 and 1.76 for predicting no change", "least_change_taken_as_resolved": "0.95 eV"}, "conduction offset": {"bar": "missed, with a mean error in a change of 0.70 eV, against a bar of 0.35 and 1.42 for predicting no change", "least_change_taken_as_resolved": "0.95 eV"}}}, "warnings": ["Nothing tests how far the two crystals would react in time, or whether this interface could be grown. Other faces, endings or oxygen contents can give very different values."], "caution": "Some of these results are doubtful; see the notes after them.", "substrate": {"formula": "SrZrO3", "space_group": "Pnma", "lattice_lengths_A": [5.826, 8.203, 5.782], "face": "(010)", "cells_in_the_ending": 1, "outer_planes_before_relaxing": "O₂, Zr₂ at 0.3 Å, O₂ at 0.6 Å, Sr₂O₂ at 2.4 Å", "on_the_relaxed_bare_face": "each element's outermost atom lies at a depth of 0.0 Å for O, 0.3 Å for Zr and 2.1 Å for Sr", "hse06_gap_eV": 5.3, "r2scan_rvv10_gap_without_spin_orbit_coupling_eV": 4.28, "spin_orbit_coupling_included": true, "bare_ionisation_energy_eV": 6.74, "bare_electron_affinity_eV": 1.43}, "film": {"formula": "InN", "space_group": "P6_3mc", "lattice_lengths_A": [3.54, 3.54, 5.723], "face": "(11-20)", "cells_in_the_ending": 1, "outer_planes_before_relaxing": "In₂N₂, In₂N₂ at 1.8 Å", "on_the_relaxed_bare_face": "each element's outermost atom lies at a depth of 0.0 Å for N and 0.2 Å for In", "note": "The lattice lengths are the unstrained crystal's, and the bare levels the strained film's.", "hse06_gap_eV": 0.68, "r2scan_rvv10_gap_without_spin_orbit_coupling_eV": 0.04, "spin_orbit_coupling_included": true, "bare_ionisation_energy_eV": 5.91, "bare_electron_affinity_eV": 5.22}, "fit": "1 cell of InN(11-20) on 1 of SrZrO₃(010), with [0001] along [001], in 33.7 Å² and 102 atoms; the film is strained by +1.0% and −5.0% in the plane and +2.3% along its normal", "values": {"valence_offset_eV": 1.67, "conduction_offset_eV": -2.95, "work_of_separation_J_per_m2": 2.37, "shortest_distance_across_A": 2.16, "interface_dipole_eV": 0.84, "alignment": "straddling (type I), with the lower conduction edge in InN and the higher valence edge in InN"}, "standard_errors": {}, "definitions": {"valence_offset_eV": "The film's valence edge less the substrate's.", "conduction_offset_eV": "The film's conduction edge less the substrate's.", "work_of_separation_J_per_m2": "The energy to part the interface into two relaxed slabs, with the film still strained.", "shortest_distance_across_A": "The shortest distance between an atom of the substrate and one of the film.", "interface_dipole_eV": "How far joining raises the film's levels against the substrate's, from where a common vacuum level puts them."}, "search": ["the learned potential PET-MAD, with D3's dispersion, relaxed 32 placings of 2 pairs of endings, and has a work of separation of 2.28 J/m² for this one", "SrZrO₃ ends, before relaxing and in one cell of its face, in O₂, Zr₂ at 0.3 Å, O₂ at 0.6 Å, Sr₂O₂ at 2.4 Å", "InN ends, before relaxing and in one cell of its face, in In₂N₂, In₂N₂ at 1.8 Å"], "other_endings": ["in the same DFT with SrZrO₃ ending in Sr₂O₂, O₂ at 1.7 Å, Zr₂ at 2.1 Å, O₂ at 2.4 Å, which ranks 0.29 J/m² behind: valence offset +2.32 eV, conduction offset −2.30 eV, dipole +2.95 eV and work of separation 2.09 J/m², with a bare ionisation energy of 5.27 eV for SrZrO₃ and In–O nearest across (its joined cell's furthest atom, of Sr, moved 0.38 Å)"], "bonding": "shortest distance across 2.16 Å (N–Zr, the film's atom first); contacts within 1.17 times their covalent radii and 0.7 Å of both atoms' shortest: N–Zr 5.9 per nm² at 2.16–2.18 Å, In–O 5.9 per nm² at 2.18–2.25 Å", "structure": {"cell_A": [[5.782, 0.0, 0.0], [0.0, 5.826, 0.0], [0.0, 0.0, 56.0]], "symbols": "Sr Sr O O O O Zr Zr O O Sr Sr O O O O Zr Zr O O Sr Sr O O O O Zr Zr O O Sr Sr O O O O Zr Zr O O Sr Sr O O O O Zr Zr O O In In N N In In N N In In N N In In N N In In N N In In N N In In N N In In N N In In N N In In N N In In N N In In N N In In N N", "substrate_atoms": 50, "positions_from_the_learned_potential_A": [[3.01, 0.24, 7.04], [5.67, 3.15, 7.04], [3.27, 2.74, 6.9], [5.4, 5.65, 6.9], [1.16, 1.74, 8.64], [1.73, 4.65, 8.64], [0.01, 0.02, 8.9], [2.88, 2.93, 8.9], [4.62, 4.08, 9.2], [4.06, 1.17, 9.2], [2.91, 5.64, 11.01], [5.76, 2.73, 11.01], [2.48, 3.03, 10.99], [0.41, 0.12, 10.99], [4.12, 1.24, 12.72], [4.55, 4.15, 12.72], [2.89, 2.91, 13.03], [0.0, 0.0, 13.03], [1.66, 4.59, 13.34], [1.23, 1.67, 13.34], [2.86, 0.18, 15.08], [0.04, 3.09, 15.08], [3.31, 2.81, 15.08], [5.36, 5.72, 15.08], [1.23, 1.67, 16.82], [1.66, 4.59, 16.82], [0.0, 0.0, 17.13], [2.89, 2.91, 17.13], [4.55, 4.15, 17.45], [4.12, 1.24, 17.45], [2.93, 5.65, 19.18], [5.75, 2.74, 19.18], [2.47, 3.02, 19.18], [0.42, 0.11, 19.18], [4.14, 1.26, 20.86], [4.54, 4.16, 20.92], [2.9, 2.9, 21.24], [5.77, 0.01, 21.23], [1.64, 4.56, 21.56], [1.25, 1.64, 21.51], [2.82, 0.17, 23.29], [0.05, 3.11, 23.26], [3.31, 2.72, 23.29], [5.33, 5.8, 23.27], [1.19, 1.65, 25.04], [1.69, 4.55, 24.95], [5.71, 0.05, 25.33], [2.86, 2.91, 25.34], [4.78, 3.91, 25.34], [3.81, 0.91, 25.76], [5.19, 3.76, 48.86], [2.3, 5.34, 48.86], [3.17, 3.47, 49.1], [0.28, 5.63, 49.1], [5.35, 0.68, 47.28], [2.46, 2.6, 47.28], [3.19, 0.6, 47.24], [0.3, 2.68, 47.25], [5.34, 3.57, 45.42], [2.45, 5.54, 45.42], [3.18, 3.52, 45.45], [0.28, 5.58, 45.45], [5.34, 0.64, 43.63], [2.45, 2.64, 43.63], [3.18, 0.62, 43.63], [0.29, 2.66, 43.63], [5.34, 3.56, 41.82], [2.45, 5.55, 41.82], [3.18, 3.54, 41.82], [0.29, 5.57, 41.82], [5.34, 0.64, 40.01], [2.45, 2.64, 40.01], [3.18, 0.62, 40.01], [0.29, 2.66, 40.01], [5.34, 3.56, 38.2], [2.45, 5.55, 38.2], [3.18, 3.54, 38.2], [0.29, 5.57, 38.2], [5.34, 0.64, 36.39], [2.45, 2.64, 36.38], [3.18, 0.62, 36.38], [0.29, 2.66, 36.39], [5.34, 3.56, 34.57], [2.45, 5.55, 34.57], [3.18, 3.54, 34.57], [0.29, 5.57, 34.57], [5.34, 0.64, 32.76], [2.45, 2.64, 32.76], [3.18, 0.62, 32.76], [0.29, 2.66, 32.76], [5.34, 3.57, 30.98], [2.46, 5.56, 30.94], [3.18, 3.54, 30.96], [0.3, 5.57, 30.96], [5.36, 0.65, 29.16], [2.43, 2.64, 29.18], [3.2, 0.64, 29.12], [0.28, 2.65, 29.15], [5.26, 3.61, 27.46], [2.55, 5.61, 27.26], [3.11, 3.54, 27.41], [0.39, 5.58, 27.4]], "relaxed_positions_A": [[3.01, 0.24, 7.04], [5.67, 3.15, 7.04], [3.27, 2.74, 6.9], [5.4, 5.65, 6.9], [1.16, 1.74, 8.64], [1.73, 4.65, 8.64], [0.01, 0.02, 8.9], [2.88, 2.93, 8.9], [4.62, 4.08, 9.2], [4.06, 1.17, 9.2], [2.91, 5.64, 11.01], [5.76, 2.73, 11.01], [2.48, 3.03, 10.99], [0.41, 0.12, 10.99], [4.12, 1.24, 12.72], [4.55, 4.15, 12.72], [2.89, 2.91, 13.03], [0.0, 0.0, 13.03], [1.66, 4.59, 13.34], [1.23, 1.67, 13.34], [2.86, 0.18, 15.08], [0.04, 3.09, 15.08], [3.31, 2.81, 15.08], [5.36, 5.72, 15.08], [1.23, 1.67, 16.82], [1.66, 4.59, 16.82], [0.0, 0.0, 17.13], [2.89, 2.91, 17.13], [4.55, 4.15, 17.45], [4.12, 1.24, 17.45], [2.93, 5.65, 19.18], [5.75, 2.74, 19.18], [2.47, 3.02, 19.18], [0.42, 0.11, 19.18], [4.14, 1.26, 20.88], [4.54, 4.16, 20.93], [2.9, 2.9, 21.23], [5.78, 0.01, 21.23], [1.64, 4.55, 21.56], [1.26, 1.64, 21.52], [2.82, 0.17, 23.28], [0.05, 3.11, 23.25], [3.31, 2.73, 23.3], [5.34, 5.81, 23.28], [1.19, 1.66, 25.07], [1.69, 4.57, 24.97], [5.71, 0.06, 25.33], [2.87, 2.91, 25.33], [4.78, 3.91, 25.33], [3.81, 0.92, 25.77], [5.18, 3.75, 48.86], [2.29, 5.33, 48.86], [3.16, 3.46, 49.1], [0.27, 5.62, 49.1], [5.34, 0.67, 47.28], [2.45, 2.59, 47.28], [3.18, 0.6, 47.24], [0.29, 2.67, 47.24], [5.33, 3.56, 45.42], [2.44, 5.53, 45.42], [3.17, 3.51, 45.45], [0.28, 5.58, 45.45], [5.34, 0.64, 43.63], [2.45, 2.63, 43.63], [3.18, 0.62, 43.63], [0.29, 2.65, 43.63], [5.34, 3.55, 41.82], [2.45, 5.54, 41.82], [3.18, 3.53, 41.82], [0.29, 5.56, 41.82], [5.34, 0.64, 40.01], [2.45, 2.63, 40.01], [3.18, 0.62, 40.01], [0.29, 2.65, 40.01], [5.34, 3.55, 38.2], [2.45, 5.54, 38.2], [3.18, 3.53, 38.2], [0.29, 5.56, 38.2], [5.34, 0.64, 36.38], [2.45, 2.63, 36.38], [3.18, 0.62, 36.38], [0.29, 2.65, 36.38], [5.34, 3.55, 34.57], [2.45, 5.54, 34.57], [3.18, 3.53, 34.57], [0.29, 5.56, 34.57], [5.34, 0.64, 32.76], [2.45, 2.63, 32.76], [3.18, 0.62, 32.76], [0.29, 2.65, 32.76], [5.33, 3.56, 30.97], [2.46, 5.55, 30.93], [3.18, 3.54, 30.97], [0.3, 5.56, 30.96], [5.36, 0.64, 29.15], [2.44, 2.64, 29.17], [3.2, 0.63, 29.13], [0.28, 2.64, 29.15], [5.29, 3.6, 27.43], [2.55, 5.61, 27.25], [3.13, 3.54, 27.41], [0.39, 5.57, 27.41]], "largest_force_eV_per_A": 0.008}, "notes_on_the_results": {"warnings": ["r²SCAN all but closes InN's gap, so its edges are less sure."]}, "run_times": ["structure search with the learned potential PET-MAD and D3 (102 atoms): 170 s on 16 vCPUs (AMD EPYC).", "r²SCAN+rVV10 potentials and edges of a bulk crystal in our DFT code, 2 runs (4 to 20 atoms): 4 to 7 s each on 16 vCPUs (AMD EPYC).", "HSE06 band edges of a bulk crystal in our DFT code (20 atoms): 8 s on 60 vCPUs (AMD EPYC).", "HSE06 band edges of a bulk crystal in our DFT code (4 atoms): 6 s on 16 vCPUs (AMD EPYC).", "r²SCAN+rVV10 relaxation of a slab in our DFT code, 5 runs (50 to 102 atoms): 62 to 812 s each on 16 vCPUs (Intel Xeon).", "r²SCAN+rVV10 single point of a slab in our DFT code, 5 runs (50 to 102 atoms): 27 to 170 s each on 16 vCPUs (Intel Xeon)."]}